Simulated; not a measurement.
{"material": "C2/m Ga₂O₃(100) on F-43m ZnSe(110)", "family": "junctions of semiconductors and insulators", "design": {"substrate": "ZnSe", "film": "Ga2O3", "fit": 1}, "method": "One abrupt interface between two stoichiometric slabs in vacuum, at 0 K, with the film strained to the substrate. Indices are on the axes of each space group's standard setting. Each crystal was relaxed beforehand in r²SCAN+rVV10 in VASP. The learned potential PET-MAD ranked its faces and endings, and with D3 chose the arrangement, and but for magnetic metals and some other magnets set the film's thinning and inner displacements and each slab's far face, which DFT holds as they are. r²SCAN+rVV10 in our DFT code (PAW, 480 eV, dipole correction) relaxed up to 6 Å on each side of the interface, and the same atoms of each slab alone, for up to three pairs of endings. The values are those of the pair with the highest work of separation less the cost of its two cuts, which is the potential's less what the bare slabs gain in DFT. Band edges are those of the unstrained bulk crystals in HSE06, plus any spin–orbit shift from r²SCAN in VASP, lined up by the atoms' potentials in each slab's middle, and followed to the interface along any field there.", "check_against_measurements": {"summary": "The valence offsets were compared with published measurements on 103 pairs, whatever face was measured, and the conduction offsets on 40, many of them derived from measured gaps. They were 0.91 and 0.93 eV off (root mean square). Half of the valence offsets were within 0.38 eV, but 19 missed by over 1 eV, and the worst by 3.9 eV. Sorted afterwards, those with a face that is said to be made neutral by a partly filled plane, or with a warning of a field, did no better than predicting no change, and those with a gap of over 6 eV were about 1.2 eV off. The work and the dipole are unchecked. About a fifth of the library was added after this comparison: most of its magnets, ordered alloys and semimetals, every crystal of over 24 atoms, and those with Pr, Nd or a noble gas.", "properties": {"valence offset": {"bar": "missed, with a mean error in a change of 0.92 eV, against a bar of 0.35 and 1.76 for predicting no change", "least_change_taken_as_resolved": "0.95 eV"}, "conduction offset": {"bar": "missed, with a mean error in a change of 0.70 eV, against a bar of 0.35 and 1.42 for predicting no change", "least_change_taken_as_resolved": "0.95 eV"}}}, "known_limit": "Our DFT code often warns that a k-mesh, which is shifted off Γ, lacks the crystal's symmetry. For 107 bulk crystals with that warning, the HSE06 gaps were within 0.1 eV of VASP's. Its effect on the slabs is untested.", "warnings": ["Nothing tests how far the two crystals would react in time, or whether this interface could be grown. Other faces, endings or oxygen contents can give very different values."], "substrate": {"formula": "ZnSe", "space_group": "F-43m", "lattice_lengths_A": [5.645, 5.645, 5.645], "face": "(110)", "cells_in_the_ending": 1, "outer_planes_before_relaxing": "ZnSe, ZnSe at 2.0 Å", "on_the_relaxed_bare_face": "each element's outermost atom lies at a depth of 0.0 Å for Se and 0.6 Å for Zn", "hse06_gap_eV": 2.34, "r2scan_rvv10_gap_without_spin_orbit_coupling_eV": 1.87, "spin_orbit_coupling_included": true, "bare_ionisation_energy_eV": 6.18, "bare_electron_affinity_eV": 3.84}, "film": {"formula": "Ga2O3", "space_group": "C2/m", "lattice_lengths_A": [12.235, 3.04, 5.807], "face": "(100)", "cells_in_the_ending": 1, "outer_planes_before_relaxing": "GaO₂, Ga at 1.0 Å, O₂ at 2.1 Å", "on_the_relaxed_bare_face": "each element's outermost atom lies at a depth of 0.0 Å for O and 0.3 Å for Ga", "note": "The lattice lengths are the unstrained crystal's, and the bare levels the strained film's.", "hse06_gap_eV": 4.17, "r2scan_rvv10_gap_without_spin_orbit_coupling_eV": 2.97, "spin_orbit_coupling_included": true, "bare_ionisation_energy_eV": 8.23, "bare_electron_affinity_eV": 4.06}, "fit": "4 cells of Ga₂O₃(100) on 3 of ZnSe(110), with [001] along [001], in 67.6 Å² and 220 atoms; the film is strained by −1.5% and −2.8% in the plane and +2.7% along its normal", "values": {"valence_offset_eV": -2.06, "conduction_offset_eV": -0.23, "work_of_separation_J_per_m2": 0.29, "shortest_distance_across_A": 2.25, "interface_dipole_eV": -0.01, "alignment": "staggered (type II), with the lower conduction edge in Ga₂O₃ and the higher valence edge in ZnSe"}, "standard_errors": {}, "definitions": {"valence_offset_eV": "The film's valence edge less the substrate's.", "conduction_offset_eV": "The film's conduction edge less the substrate's.", "work_of_separation_J_per_m2": "The energy to part the interface into two relaxed slabs, with the film still strained.", "shortest_distance_across_A": "The shortest distance between an atom of the substrate and one of the film.", "interface_dipole_eV": "How far joining raises the film's levels against the substrate's, from where a common vacuum level puts them."}, "search": ["the learned potential PET-MAD, with D3's dispersion, relaxed 32 placings, and has a work of separation of 0.32 J/m² for this one", "ZnSe ends, before relaxing and in one cell of its face, in ZnSe, ZnSe at 2.0 Å", "Ga₂O₃ ends, before relaxing and in one cell of its face, in GaO₂, Ga at 1.0 Å, O₂ at 2.1 Å"], "other_endings": [], "bonding": "shortest distance across 2.25 Å (O–Zn, the film's atom first); contacts within 1.17 times their covalent radii and 0.7 Å of both atoms' shortest: Ga–Se 1.5 per nm² at 2.56 Å", "structure": {"cell_A": [[0.0, 5.645, 0.0], [-11.974, 0.0, 0.0], [0.0, 0.0, 57.6]], "symbols": "Zn Se Zn Se Zn Se Zn Se Zn Se Zn Se Zn Se Zn Se Zn Se Zn Se Zn Se Zn Se Zn Se Zn Se Zn Se Zn Se Zn Se Zn Se Zn Se Zn Se Zn Se Zn Se Zn Se Zn Se Zn Se Zn Se Zn Se Zn Se Zn Se Zn Se O O Ga Ga O O Ga Ga O O O O Ga Ga O O Ga Ga O O O O Ga Ga O O Ga Ga O O O O Ga Ga O O Ga Ga O O O O Ga Ga O O Ga Ga O O O O Ga Ga O O Ga Ga O O O O Ga Ga O O Ga Ga O O O O Ga Ga O O Ga Ga O O O O Ga Ga O O Ga Ga O O O O Ga Ga O O Ga Ga O O O O Ga Ga O O Ga Ga O O O O Ga Ga O O Ga Ga O O O O Ga Ga O O Ga Ga O O O O Ga Ga O O Ga Ga O O O O Ga Ga O O Ga Ga O O O O Ga Ga O O Ga Ga O O", "substrate_atoms": 60, "positions_from_the_learned_potential_A": [[-5.99, 3.24, 7.92], [-3.99, 4.36, 7.29], [-7.98, 5.63, 9.36], [-5.99, 1.41, 9.46], [-5.99, 2.83, 11.46], [-7.98, 4.25, 11.41], [-7.98, 0.0, 13.43], [-5.99, 1.41, 13.43], [-5.99, 2.82, 15.42], [-7.98, 4.23, 15.42], [-7.98, 0.0, 17.42], [-5.99, 1.41, 17.42], [-5.99, 2.82, 19.42], [-7.98, 4.23, 19.42], [-7.98, 5.63, 21.41], [-5.99, 1.39, 21.38], [-5.91, 2.81, 23.36], [-7.98, 4.14, 23.36], [-7.98, 0.29, 24.94], [-5.93, 1.41, 25.3], [-2.0, 3.24, 7.92], [-0.0, 4.36, 7.29], [-3.99, 5.63, 9.36], [-2.0, 1.41, 9.46], [-1.99, 2.83, 11.46], [-3.99, 4.25, 11.41], [-3.99, 0.0, 13.43], [-2.0, 1.41, 13.43], [-2.0, 2.82, 15.42], [-3.99, 4.23, 15.42], [-3.99, 0.0, 17.42], [-2.0, 1.41, 17.42], [-2.0, 2.82, 19.42], [-3.99, 4.23, 19.42], [-3.99, 5.63, 21.45], [-2.0, 1.4, 21.39], [-2.0, 2.88, 23.32], [-3.97, 4.25, 23.47], [-3.93, 0.08, 25.47], [-2.0, 1.46, 25.28], [-9.98, 3.24, 7.92], [-7.99, 4.36, 7.29], [-11.97, 5.63, 9.36], [-9.98, 1.41, 9.46], [-9.98, 2.83, 11.46], [-11.97, 4.25, 11.41], [0.0, 0.0, 13.43], [-9.98, 1.41, 13.43], [-9.98, 2.82, 15.42], [0.0, 4.23, 15.42], [0.0, 0.0, 17.42], [-9.98, 1.41, 17.42], [-9.98, 2.82, 19.42], [0.0, 4.23, 19.42], [-11.97, 5.63, 21.45], [-9.98, 1.4, 21.38], [-10.06, 2.81, 23.36], [-0.02, 4.25, 23.47], [-0.06, 0.08, 25.47], [-10.04, 1.41, 25.3], [-7.99, 1.39, 50.31], [-7.99, 4.55, 50.29], [-6.49, 0.15, 50.03], [-7.99, 2.97, 49.35], [-6.49, 2.96, 48.26], [-6.49, 0.18, 48.13], [-7.99, 0.15, 47.09], [-9.49, 3.05, 46.29], [-7.99, 4.24, 46.17], [-7.99, 1.69, 46.09], [-6.49, 2.83, 44.24], [-9.48, 0.26, 44.14], [-7.99, 1.46, 44.07], [-6.49, 4.36, 43.19], [-7.99, 4.33, 42.12], [-7.99, 1.6, 42.12], [-6.49, 1.57, 41.06], [-7.99, 4.47, 40.17], [-6.49, 0.02, 40.1], [-6.49, 3.1, 40.0], [-7.99, 4.25, 38.14], [-7.99, 1.68, 38.04], [-6.49, 2.88, 37.97], [-7.99, 0.13, 37.08], [-6.49, 0.1, 36.02], [-6.49, 3.02, 36.02], [-7.99, 2.99, 34.96], [-9.48, 0.24, 34.07], [-7.99, 1.44, 34.0], [-7.99, 4.52, 33.9], [-6.46, 5.64, 32.07], [-9.51, 3.1, 31.99], [-7.99, 4.27, 31.92], [-6.45, 1.54, 31.08], [-7.99, 1.54, 30.1], [-7.99, 4.41, 30.0], [-6.51, 4.41, 28.93], [-7.99, 1.59, 28.22], [-6.54, 2.85, 27.97], [-6.55, 0.3, 27.94], [-10.98, 1.39, 50.31], [-10.98, 4.55, 50.29], [-9.48, 0.15, 50.03], [-10.98, 2.97, 49.35], [-9.48, 2.96, 48.26], [-9.49, 0.18, 48.13], [-10.98, 0.15, 47.09], [-0.51, 3.05, 46.29], [-10.98, 4.24, 46.17], [-10.98, 1.69, 46.09], [-9.48, 2.83, 44.24], [-0.5, 0.26, 44.14], [-10.98, 1.46, 44.07], [-9.48, 4.36, 43.19], [-10.98, 4.33, 42.12], [-10.98, 1.6, 42.12], [-9.48, 1.57, 41.06], [-10.98, 4.47, 40.17], [-9.48, 0.02, 40.1], [-9.48, 3.1, 40.0], [-10.98, 4.25, 38.14], [-10.98, 1.68, 38.04], [-9.48, 2.88, 37.97], [-10.98, 0.13, 37.08], [-9.48, 0.1, 36.02], [-9.48, 3.02, 36.02], [-10.98, 2.99, 34.96], [-0.5, 0.24, 34.07], [-10.98, 1.44, 34.0], [-10.98, 4.52, 33.9], [-9.51, 0.0, 32.07], [-0.53, 3.08, 31.9], [-11.01, 4.28, 31.88], [-9.52, 1.54, 31.08], [-10.98, 1.5, 29.96], [-11.01, 4.4, 29.92], [-9.47, 4.4, 28.93], [-10.9, 1.58, 28.04], [-9.43, 2.85, 27.97], [-9.42, 0.3, 27.94], [-2.0, 1.39, 50.31], [-2.0, 4.55, 50.29], [-0.5, 0.15, 50.03], [-2.0, 2.97, 49.35], [-0.5, 2.96, 48.26], [-0.51, 0.18, 48.13], [-2.0, 0.15, 47.09], [-3.5, 3.05, 46.29], [-2.0, 4.24, 46.17], [-2.0, 1.69, 46.09], [-0.5, 2.83, 44.24], [-3.5, 0.26, 44.14], [-2.0, 1.46, 44.07], [-0.5, 4.36, 43.19], [-2.0, 4.33, 42.12], [-2.0, 1.6, 42.12], [-0.5, 1.57, 41.06], [-2.0, 4.47, 40.17], [-0.5, 0.02, 40.1], [-0.5, 3.1, 40.0], [-2.0, 4.25, 38.14], [-2.0, 1.68, 38.04], [-0.5, 2.88, 37.97], [-2.0, 0.13, 37.08], [-0.5, 0.1, 36.02], [-0.5, 3.02, 36.02], [-2.0, 2.99, 34.96], [-3.5, 0.24, 34.07], [-2.0, 1.44, 34.0], [-2.0, 4.52, 33.9], [-0.53, 0.02, 32.02], [-3.47, 3.08, 31.9], [-2.0, 4.3, 31.84], [-0.54, 1.53, 30.95], [-2.0, 1.46, 29.81], [-2.0, 4.39, 29.8], [-0.48, 4.35, 28.78], [-2.0, 1.6, 27.85], [-0.44, 2.77, 27.83], [-0.39, 0.18, 27.61], [-4.99, 1.39, 50.31], [-4.99, 4.55, 50.29], [-3.5, 0.15, 50.03], [-4.99, 2.97, 49.35], [-3.5, 2.96, 48.26], [-3.5, 0.18, 48.13], [-5.0, 0.15, 47.09], [-6.49, 3.05, 46.29], [-5.0, 4.24, 46.17], [-5.0, 1.69, 46.09], [-3.5, 2.83, 44.24], [-6.49, 0.26, 44.14], [-4.99, 1.46, 44.07], [-3.5, 4.36, 43.19], [-4.99, 4.33, 42.12], [-4.99, 1.6, 42.12], [-3.5, 1.57, 41.06], [-4.99, 4.47, 40.17], [-3.5, 0.02, 40.1], [-3.5, 3.1, 40.0], [-4.99, 4.25, 38.14], [-4.99, 1.68, 38.04], [-3.5, 2.88, 37.97], [-4.99, 0.13, 37.08], [-3.5, 0.1, 36.02], [-3.5, 3.02, 36.02], [-4.99, 2.99, 34.96], [-6.49, 0.24, 34.07], [-4.99, 1.44, 34.0], [-4.99, 4.52, 33.9], [-3.47, 0.02, 32.02], [-6.46, 3.1, 31.99], [-4.97, 4.28, 31.88], [-3.46, 1.53, 30.95], [-4.99, 1.5, 29.96], [-4.96, 4.4, 29.91], [-3.52, 4.36, 28.78], [-5.08, 1.58, 28.04], [-3.56, 2.77, 27.83], [-3.61, 0.18, 27.61]], "relaxed_positions_A": [[-5.99, 3.24, 7.92], [-3.99, 4.36, 7.29], [-7.98, 5.63, 9.36], [-5.99, 1.41, 9.46], [-5.99, 2.83, 11.46], [-7.98, 4.25, 11.41], [-7.98, 0.0, 13.43], [-5.99, 1.41, 13.43], [-5.99, 2.82, 15.42], [-7.98, 4.23, 15.42], [-7.98, 0.0, 17.42], [-5.99, 1.41, 17.42], [-5.99, 2.82, 19.42], [-7.98, 4.23, 19.42], [-7.98, 5.63, 21.41], [-5.99, 1.4, 21.38], [-5.92, 2.81, 23.36], [-7.98, 4.15, 23.37], [-7.98, 0.27, 24.96], [-5.93, 1.42, 25.32], [-2.0, 3.24, 7.92], [-0.0, 4.36, 7.29], [-3.99, 5.63, 9.36], [-2.0, 1.41, 9.46], [-1.99, 2.83, 11.46], [-3.99, 4.25, 11.41], [-3.99, 0.0, 13.43], [-2.0, 1.41, 13.43], [-2.0, 2.82, 15.42], [-3.99, 4.23, 15.42], [-3.99, 0.0, 17.42], [-2.0, 1.41, 17.42], [-2.0, 2.82, 19.42], [-3.99, 4.23, 19.42], [-3.99, 5.64, 21.43], [-2.0, 1.4, 21.39], [-2.0, 2.87, 23.32], [-3.98, 4.25, 23.46], [-3.94, 0.09, 25.42], [-2.0, 1.47, 25.3], [-9.98, 3.24, 7.92], [-7.99, 4.36, 7.29], [-11.97, 5.63, 9.36], [-9.98, 1.41, 9.46], [-9.98, 2.83, 11.46], [-11.97, 4.25, 11.41], [0.0, 0.0, 13.43], [-9.98, 1.41, 13.43], [-9.98, 2.82, 15.42], [0.0, 4.23, 15.42], [0.0, 0.0, 17.42], [-9.98, 1.41, 17.42], [-9.98, 2.82, 19.42], [0.0, 4.23, 19.42], [-11.97, 5.64, 21.43], [-9.98, 1.4, 21.38], [-10.05, 2.81, 23.36], [-0.02, 4.25, 23.46], [-0.06, 0.09, 25.42], [-10.03, 1.42, 25.32], [-7.99, 1.39, 50.32], [-7.99, 4.56, 50.31], [-6.49, 0.15, 50.04], [-7.99, 2.97, 49.36], [-6.49, 2.96, 48.28], [-6.49, 0.18, 48.14], [-7.99, 0.15, 47.1], [-9.49, 3.05, 46.31], [-7.99, 4.24, 46.18], [-7.99, 1.69, 46.1], [-6.49, 2.84, 44.26], [-9.48, 0.27, 44.15], [-7.99, 1.47, 44.09], [-6.49, 4.36, 43.2], [-7.99, 4.33, 42.14], [-7.99, 1.6, 42.13], [-6.49, 1.58, 41.07], [-7.99, 4.47, 40.19], [-6.49, 0.02, 40.12], [-6.49, 3.1, 40.01], [-7.99, 4.25, 38.16], [-7.99, 1.68, 38.05], [-6.49, 2.88, 37.98], [-7.99, 0.13, 37.1], [-6.49, 0.11, 36.04], [-6.49, 3.02, 36.03], [-7.99, 2.99, 34.97], [-9.48, 0.24, 34.08], [-7.99, 1.44, 34.02], [-7.99, 4.52, 33.91], [-6.47, 5.65, 32.09], [-9.51, 3.1, 32.01], [-7.99, 4.27, 31.93], [-6.45, 1.54, 31.08], [-7.99, 1.54, 30.11], [-7.99, 4.41, 30.02], [-6.51, 4.4, 28.94], [-7.99, 1.59, 28.23], [-6.54, 2.84, 28.0], [-6.55, 0.3, 27.97], [-10.98, 1.39, 50.32], [-10.98, 4.56, 50.31], [-9.48, 0.15, 50.04], [-10.98, 2.97, 49.36], [-9.48, 2.96, 48.28], [-9.49, 0.18, 48.14], [-10.98, 0.15, 47.1], [-0.51, 3.05, 46.31], [-10.98, 4.24, 46.18], [-10.98, 1.69, 46.1], [-9.48, 2.84, 44.26], [-0.5, 0.27, 44.15], [-10.98, 1.47, 44.09], [-9.48, 4.36, 43.2], [-10.98, 4.33, 42.14], [-10.98, 1.6, 42.13], [-9.48, 1.58, 41.07], [-10.98, 4.47, 40.19], [-9.48, 0.02, 40.12], [-9.48, 3.1, 40.01], [-10.98, 4.25, 38.16], [-10.98, 1.68, 38.05], [-9.48, 2.88, 37.98], [-10.98, 0.13, 37.1], [-9.48, 0.11, 36.04], [-9.48, 3.02, 36.03], [-10.98, 2.99, 34.97], [-0.5, 0.24, 34.08], [-10.98, 1.44, 34.02], [-10.98, 4.52, 33.91], [-9.51, 0.0, 32.09], [-0.53, 3.08, 31.92], [-11.0, 4.28, 31.89], [-9.52, 1.54, 31.08], [-10.98, 1.5, 29.98], [-11.01, 4.4, 29.94], [-9.47, 4.4, 28.94], [-10.9, 1.57, 28.05], [-9.44, 2.84, 28.0], [-9.42, 0.3, 27.97], [-2.0, 1.39, 50.32], [-2.0, 4.56, 50.31], [-0.5, 0.15, 50.04], [-2.0, 2.97, 49.36], [-0.5, 2.96, 48.28], [-0.5, 0.18, 48.14], [-2.0, 0.15, 47.1], [-3.5, 3.05, 46.31], [-2.0, 4.24, 46.18], [-2.0, 1.69, 46.1], [-0.5, 2.84, 44.26], [-3.5, 0.27, 44.15], [-2.0, 1.47, 44.09], [-0.5, 4.36, 43.2], [-2.0, 4.33, 42.14], [-2.0, 1.6, 42.13], [-0.5, 1.58, 41.07], [-2.0, 4.47, 40.19], [-0.5, 0.02, 40.12], [-0.5, 3.1, 40.01], [-2.0, 4.25, 38.16], [-2.0, 1.68, 38.05], [-0.5, 2.88, 37.98], [-2.0, 0.13, 37.1], [-0.5, 0.11, 36.04], [-0.5, 3.02, 36.03], [-2.0, 2.99, 34.97], [-3.5, 0.24, 34.08], [-2.0, 1.44, 34.02], [-2.0, 4.52, 33.91], [-0.53, 0.02, 32.04], [-3.47, 3.08, 31.92], [-2.0, 4.3, 31.85], [-0.54, 1.53, 30.96], [-2.0, 1.46, 29.84], [-2.0, 4.39, 29.83], [-0.48, 4.36, 28.8], [-2.0, 1.59, 27.85], [-0.44, 2.77, 27.87], [-0.39, 0.19, 27.64], [-4.99, 1.39, 50.32], [-4.99, 4.56, 50.31], [-3.5, 0.15, 50.04], [-4.99, 2.97, 49.36], [-3.5, 2.96, 48.28], [-3.5, 0.18, 48.14], [-4.99, 0.15, 47.1], [-6.49, 3.05, 46.31], [-5.0, 4.24, 46.18], [-5.0, 1.69, 46.1], [-3.5, 2.84, 44.26], [-6.49, 0.27, 44.15], [-4.99, 1.47, 44.09], [-3.5, 4.36, 43.2], [-4.99, 4.33, 42.14], [-4.99, 1.6, 42.13], [-3.5, 1.58, 41.07], [-4.99, 4.47, 40.19], [-3.5, 0.02, 40.12], [-3.5, 3.1, 40.01], [-4.99, 4.25, 38.16], [-4.99, 1.68, 38.05], [-3.5, 2.88, 37.98], [-4.99, 0.13, 37.1], [-3.5, 0.11, 36.04], [-3.5, 3.02, 36.03], [-4.99, 2.99, 34.97], [-6.49, 0.24, 34.08], [-4.99, 1.44, 34.02], [-4.99, 4.52, 33.91], [-3.47, 0.02, 32.04], [-6.46, 3.1, 32.01], [-4.97, 4.28, 31.89], [-3.46, 1.53, 30.96], [-4.99, 1.5, 29.98], [-4.96, 4.4, 29.94], [-3.52, 4.36, 28.8], [-5.07, 1.57, 28.05], [-3.56, 2.77, 27.86], [-3.61, 0.19, 27.64]], "largest_force_eV_per_A": 0.056}, "run_times": ["structure search with the learned potential PET-MAD and D3 (220 atoms): 548 s on 16 vCPUs (AMD EPYC).", "r²SCAN+rVV10 potentials and edges of a bulk crystal in our DFT code, 2 runs (2 to 10 atoms): 5 to 6 s each on 16 vCPUs (AMD EPYC, Intel Xeon).", "HSE06 band edges of a bulk crystal in our DFT code, 2 runs (2 to 10 atoms): 6 to 10 s each on 16 vCPUs (AMD EPYC).", "r²SCAN+rVV10 relaxation of a slab in our DFT code, 3 runs (60 to 220 atoms): 44 to 1,599 s each on 16 vCPUs (AMD EPYC, Intel Xeon).", "r²SCAN+rVV10 single point of a slab in our DFT code, 3 runs (60 to 220 atoms): 38 to 367 s each on 16 vCPUs (AMD EPYC)."]}